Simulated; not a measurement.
{"property": "segregation of a dopant, solute or vacancy to a planar fault", "host": "Ru", "host_structure": "hcp", "fault": "coherent twin boundary on (1 0 -1 2)", "guest": "Te on a site of Ru", "series": ["Guests on sites of Ru at the coherent twin boundary on (1 0 -1 2) in hcp Ru"], "definition": "A segregation energy is that of the cell with the guest at a site, less that with it at the reference, 8.2 Å from the fault's middle. A negative one means that the fault binds the guest. The crystal is mirrored across the boundary.", "method": "r²SCAN, with plane waves and PAW, in a fixed periodic cell of 264 sites, in which the faults lie 17 Å apart and the guest 10.3 Å from its images. The learned potential PET-MAD, which knows no charge, relaxed 15 starts, with the guest or its neighbours pushed off each site. r²SCAN relaxed every atom, from each ideal site, keeping each start's symmetry. The plane waves faded out smoothly about a cutoff of 450 eV, with Gaussian smearing of 0.2 eV, and energies are taken to zero width. It was relaxed on 3×3×1 k-points, and its energy is on 6×6×2. The DFT code's search for lower electronic states ran on each final structure, on the coarser mesh, and included magnetic ones. PBEsol and RPBE repeated the main sites as single points on r²SCAN's structures, at 360 and 360 eV. The structures were scaled by 0.996 for PBEsol and 1.011 for RPBE, which brings the pure host to that functional's own volume. There is no spin–orbit coupling, and no vibration or temperature. Neighbours are listed out to 3.22 Å, or to 1.22 times the nearest one's distance if that is more.", "known_errors": "These segregation energies haven't been checked against measurements. Wider or longer cells, or denser k-meshes, moved the energies of ten substitutional solutes in nonmagnetic elemental metals by 0.005 eV (5%) on average, and at most by 0.02. Larger cells weren't tried in compounds. A search with three times the starts and no symmetry changed one of 13 cases drawn at random, none of them an interstitial, by over 0.01 eV. That was Ni in TiN, by 0.06, which can leave its site in several directions. A metal's expansion is an estimate, corrected by the finer mesh's stress and a guessed stiffness, and can differ by 0.05 Å from its relaxed structure's.", "doubts": ["Some of these results are doubtful; see the notes after them."], "segregation_energy_on_the_tighter_site_in_the_fault's_middle_plane_eV": {"r2SCAN": -0.502, "PBEsol": -0.494, "RPBE": -0.464}, "agreement": "The methods agree on the sign. They span 0.038, or 8% of their mean size.", "sites": [{"height_ang": 0.0, "segregation_energy_eV": {"r2SCAN": -0.502, "PBEsol": -0.494, "RPBE": -0.464}, "r2SCAN": {"without_the_guest": {"neighbours_ang": "4 Ru at 2.530, 1 Ru at 2.589, 4 Ru at 2.641, 2 Ru at 2.704", "bader_charge_e": -0.01}, "neighbours_ang": "4 Ru at 2.580, 4 Ru at 2.671, 1 Ru at 2.711, 2 Ru at 2.833", "move_off_the_site_ang": 0.03, "bader_charge_e": 0.21, "segregation_on_the_coarser_mesh_eV": -0.485}}, {"height_ang": 0.0, "segregation_energy_eV": {"r2SCAN": -0.448, "PBEsol": -0.471, "RPBE": -0.45}, "r2SCAN": {"without_the_guest": {"neighbours_ang": "1 Ru at 2.589, 4 Ru at 2.669, 2 Ru at 2.704, 4 Ru at 2.928, 2 Ru at 2.934", "bader_charge_e": 0.01}, "neighbours_ang": "1 Ru at 2.634, 2 Ru at 2.728, 4 Ru at 2.751, 2 Ru at 3.004, 4 Ru at 3.044", "move_off_the_site_ang": 0.07, "bader_charge_e": 0.14, "segregation_on_the_coarser_mesh_eV": -0.424}}, {"height_ang": -1.31, "segregation_energy_eV": {"r2SCAN": -0.279}, "r2SCAN": {"without_the_guest": {"neighbours_ang": "1 Ru at 2.619, 2 Ru at 2.641, 2 Ru at 2.647, 2 Ru at 2.669, 2 Ru at 2.704, 2 Ru at 2.715, 1 Ru at 2.802", "bader_charge_e": -0.01}, "neighbours_ang": "2 Ru at 2.658, 1 Ru at 2.711, 2 Ru at 2.727, 2 Ru at 2.736, 2 Ru at 2.785, 2 Ru at 2.836, 1 Ru at 3.005", "move_off_the_site_ang": 0.12, "bader_charge_e": 0.14, "segregation_on_the_coarser_mesh_eV": -0.275}}, {"height_ang": -7.66, "segregation_energy_eV": {"r2SCAN": 0.037}, "r2SCAN": {"without_the_guest": {"neighbours_ang": "3 Ru at 2.635, 2 Ru at 2.644, 1 Ru at 2.652, 4 Ru at 2.704, 2 Ru at 2.709", "bader_charge_e": 0.0}, "neighbours_ang": "3 Ru at 2.703, 2 Ru at 2.716, 1 Ru at 2.728, 6 Ru at 2.770", "move_off_the_site_ang": 0.0, "bader_charge_e": 0.16, "segregation_on_the_coarser_mesh_eV": 0.038}}, {"height_ang": -8.18, "role": "the reference", "stands_at_eV": 0.0, "r2SCAN": {"without_the_guest": {"neighbours_ang": "4 Ru at 2.637, 2 Ru at 2.654, 2 Ru at 2.697, 2 Ru at 2.704, 2 Ru at 2.709", "bader_charge_e": 0.0}, "neighbours_ang": "1 Ru at 2.702, 3 Ru at 2.711, 2 Ru at 2.723, 2 Ru at 2.764, 2 Ru at 2.771, 2 Ru at 2.776", "move_off_the_site_ang": 0.0, "bader_charge_e": 0.16}}], "relaxation_volume_at_the_reference_from_the_cell's_pressure_r2SCAN_ang3": 6.1, "clean_fault_r2SCAN": {"energy_mJ_per_m2": 981, "expansion_along_the_normal_ang": 0.09, "volume_for_each_site_ang3": 13.57}, "perfect_crystal_r2SCAN": {"space_group": "P6_3/mmc (194)", "unstrained_cell_to_which_the_indices_refer": {"a_ang": 2.704, "b_ang": 2.704, "c_ang": 4.263, "alpha": 90.0, "beta": 90.0, "gamma": 120.0}, "bulk_modulus_at_fixed_shape_and_sites_GPa": 338}, "structures_r2SCAN": {"about": "The atoms are those nearest the guest, in Å from it, with z along the fault's normal.", "cell_ang": [[8.113, -6.333, 0.0], [8.113, 6.333, 0.0], [0.0, 0.0, 34.85]], "at_a_height_of_0.0_ang": ["Te 0.000 0.000 0.000", "Ru -1.390 -0.918 -1.971", "Ru -1.390 -0.918 1.971", "Ru 1.390 -0.918 -1.971", "Ru 1.390 -0.918 1.971", "Ru -1.380 1.852 -1.340", "Ru -1.380 1.852 1.340", "Ru 1.380 1.852 -1.340", "Ru 1.380 1.852 1.340", "Ru 0.000 -2.711 0.000", "Ru 2.832 -0.027 0.000", "Ru -2.832 -0.027 0.000", "Ru 0.000 0.837 -3.451", "Ru 0.000 0.837 3.451", "Ru 0.000 3.731 0.000", "Ru 2.692 -2.621 0.000", "Ru -2.692 -2.621 0.000", "Ru 0.000 -2.904 -2.915", "Ru 0.000 -2.904 2.915", "Ru -2.704 0.846 -3.464", "Ru -2.704 0.846 3.464", "Ru 2.704 0.846 -3.464", "Ru 2.704 0.846 3.464", "Ru 0.000 3.426 -2.929", "Ru 0.000 3.426 2.929", "Ru -2.713 3.728 0.000", "Ru 2.713 3.728 0.000", "Ru 4.068 -0.922 -1.974", "Ru 4.068 -0.922 1.974", "Ru -4.068 -0.922 -1.974"], "at_the_reference": ["Te 0.000 0.000 0.000", "Ru 0.000 2.647 0.538", "Ru -1.385 0.885 2.156", "Ru 1.385 0.885 2.156", "Ru 0.000 -0.291 -2.696", "Ru 1.382 -2.070 -1.104", "Ru -1.382 -2.070 -1.104", "Ru 1.373 -1.786 1.602", "Ru -1.373 -1.786 1.602", "Ru 2.771 0.009 -0.011", "Ru -2.771 0.009 -0.011", "Ru -1.397 1.765 -1.624", "Ru 1.397 1.765 -1.624", "Ru 0.000 -0.865 3.661", "Ru -2.707 2.593 0.524", "Ru 2.707 2.593 0.524", "Ru 2.707 -0.287 -2.639", "Ru -2.707 -0.287 -2.639", "Ru 0.000 -3.757 0.516", "Ru 0.000 2.869 3.158", "Ru 0.000 -2.871 -3.170", "Ru 2.707 -0.866 3.666", "Ru -2.707 -0.866 3.666", "Ru -1.351 4.324 -1.066", "Ru 1.351 4.324 -1.066", "Ru -4.060 0.861 2.112", "Ru 4.060 0.861 2.112", "Ru 2.706 -3.756 0.516", "Ru -2.706 -3.756 0.516", "Ru 4.061 -2.024 -1.079"]}, "notes_on_the_results": {"doubts": ["The two farthest sites differ by 0.037 eV, or 7% of the largest energy near the fault, so the reference is that uncertain."]}, "run_times": ["r²SCAN relaxation of the perfect crystal, in the DFT code (2 atoms): 19 s on 8 vCPUs (AMD EPYC).", "a search of a boundary's structures on the learned potential PET-MAD (44 atoms): 78 s on 16 vCPUs (AMD EPYC).", "r²SCAN relaxation of a fault, with single points of it and of the perfect crystal, in the DFT code (44 atoms): 1,285 s on 16 vCPUs (AMD EPYC).", "a search of a guest's sites and forms on the learned potential PET-MAD (264 atoms): 63 s on 16 vCPUs (Intel Xeon).", "r²SCAN runs of the wide cell without a guest, in the DFT code, 2 runs (264 atoms): 270 to 813 s each on 16 vCPUs (AMD EPYC).", "r²SCAN relaxation and single point of a guest at one site, in the DFT code, 5 runs (264 atoms): 174 to 205 s each on one H200.", "PBEsol search for the perfect crystal's volume, in the DFT code (2 atoms): 7 s on 8 vCPUs (AMD EPYC).", "PBEsol single points on r²SCAN's structures, in the DFT code, 3 runs (264 atoms): 1,891 to 3,029 s each on 32 vCPUs (AMD EPYC, Intel Xeon).", "RPBE search for the perfect crystal's volume, in the DFT code (2 atoms): 9 s on 8 vCPUs (AMD EPYC).", "RPBE single points on r²SCAN's structures, in the DFT code, 3 runs (264 atoms): 1,726 to 2,995 s each on 32 vCPUs (AMD EPYC, Intel Xeon)."]}